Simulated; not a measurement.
{"formula": "Lu5Ru2O12", "space_group": "C2/m", "property": "surface energy and band edges", "of": {"face": "(0 0 1)", "terminations": ["Lu, with 2 O at 0.48 Å, Lu at 0.98 Å and 2 O at 1.48 Å beneath it as cut", "O, with LuO at 0.20 Å beneath it as cut"]}, "method": {"name": "r²SCAN on a slab, with HSE06 for the band edges that are marked so", "program": "dft", "known_error": "We haven't tested such a face's values against measurement."}, "notes": ["The slab was started in the crystal's magnetic order, and no other was tried at the face.", "The surface stress is rough: in our test on one face of a metal, it went from 0.8 to 1.9 N/m with the mesh and the thickness.", "The moments are sizes, for each element's outermost atoms, however deep those lie. Each is within a sphere whose radius is about 0.4 of its atom's shortest bond, so a change in that bond at the face changes the value by that alone.", "The cut breaks 17.7 Lu–O (2.14 to 2.36 Å) bonds per nm², for the two new faces together.", "The slab's two sides differ, so its energy and stress are their means, and any pair of numbers is in the order of the terminations.", "The slab's atoms weren't shaken in DFT, so any distortion that orders the orbitals at the face may have been missed. In our tests with a U on six faces whose ions have a choice of orbitals, shaking lowered two surface energies, by 12 and 23%.", "The slab is bare and stoichiometric. A learned potential (PET-OMat) chose its cut and starting positions, from which r²SCAN relaxed it, with its middle held. A reconstruction may have been missed.", "The remaining notes are on the crystal's structure and ground state.", "r²SCAN can choose the wrong magnetic order, or give one to a crystal that really has none."], "caution": "Some of these results are doubtful; see the notes after them.", "values": {"mean_surface_energy_J_per_m2": 1.51, "ionisation_energy_eV": null, "electron_affinity_eV": null, "mean_tensile_surface_stress_averaged_over_directions_N_per_m": -0.9, "outer_atoms_move_out_from_slab_middle_A": [{"Lu": -0.23}, {"O": -0.01}], "moment_within_spheres_of_topmost_atoms_μB": [{"Ru": 0.68}, {"Ru": 1.12}], "their_moment_within_spheres_in_the_crystal_μB": [{"Ru": 0.8}, {"Ru": 0.8}]}, "structure": {"cell": {"a": 12.175, "b": 5.56, "c": 7.276, "beta": 107.69}, "sites": [["Lu", "2a", 0, 0, 0], ["Lu", "4i", 0.3015, 0, 0.1411], ["Lu", "4i", 0.3128, 0, 0.6732], ["Ru", "4h", 0, 0.2207, 0.5], ["O", "4i", 0.0018, 0, 0.2952], ["O", "4i", 0.4988, 0, 0.3203], ["O", "8j", 0.1524, 0.252, 0.072], ["O", "8j", 0.1669, 0.2515, 0.5865]], "relaxed_in": "r²SCAN", "starting_structure": "a guess, made by putting other elements into another crystal's structure, and relaxing or resizing it with learned potentials", "slab": {"atoms": 114, "thickness_A": 20.8, "surface_cell": {"a": 6.69, "b": 10.32, "gamma": 101.6}}}, "ground_state": {"method": "r²SCAN", "program": "dft", "energy_above_hull_meV_per_atom": 0, "magnetic_order": "antiferromagnetic"}, "notes_on_the_results": {"notes": ["Those differ slightly, which adds to the error of any difference between the runs, and can by itself fail a check.", "Once relaxed, the slab seems to have an electric field inside, which tilts its levels from one face to the other. So its levels are unreliable, and aren't given as values.", "The slab has no gap. That may be because its faces have states of their own or charge passes between them, but also because its d or f electrons have filled other orbitals than in the crystal, so all its values are doubtful.", "The surface stress isn't converged with thickness: a thinner slab gives -1.2 N/m.", "Another cut of this face gives 1.52 J/m².", "The remaining notes are on the crystal's structure and ground state.", "Without a U, the gap in r²SCAN of a compound with moments on an open d shell can be several times too narrow.", "The ground state leaves out spin–orbit coupling, which is strong on Ru, and can change or remove the moments, and with them the order and any gap."]}, "run_times": {"this_property": ["The learned potential PET-OMat, first guess at the structure, which DFT may not use (38 atoms): 8 s on 4 vCPUs (AMD EPYC).", "The learned potential PET-OMat, screening and relaxations of candidate slabs, 5 runs: from 8 s (at most 96 atoms) to 9.0 min (at most 165 atoms, 8 faces) on 16 vCPUs (AMD EPYC), summing to 16 min.", "r²SCAN relaxation in a fixed cell, 9 runs (spin-polarised, cell with vacuum): from 3.5 min (76 atoms, 24 k-points, 2 steps) to 14 min (114 atoms, 24 k-points, 5 steps) on 16 vCPUs, summing to 60 min.", "r²SCAN relaxation in a fixed cell, 2 runs (spin-polarised, cell with vacuum): 11 min (114 atoms, 24 k-points, 7 steps) and 14 min (190 atoms, 15 k-points, 6 steps) on 32 vCPUs (AMD EPYC).", "r²SCAN single point, 14 runs (spin-polarised): from 37 s (38 atoms, 90 k-points) to 17 min (114 atoms, 54 k-points, cell with vacuum) on 16 vCPUs (AMD EPYC), summing to 80 min.", "r²SCAN single point, 3 runs (spin-polarised, cell with vacuum): from 6.8 min (114 atoms, 54 k-points) to 27 min (190 atoms, 35 k-points) on 32 vCPUs, summing to 49 min.", "r²SCAN single point with band energies, 3 runs (spin-polarised): from 16 s (38 atoms, 18 k-points, bands at 1 k-point) to 13 min (114 atoms, 15 k-points, bands at 17 k-points, cell with vacuum) on 16 vCPUs, summing to 14 min.", "HSE06 single point with band energies (38 atoms, 18 k-points, bands at 4 k-points, spin-polarised): 95 s on 32 vCPUs (AMD EPYC).", "HSE06 single point (76 atoms, 6 k-points, spin-polarised, cell with vacuum): 19 min on 16 vCPUs (AMD EPYC).", "HSE06 single point (76 atoms, 6 k-points, spin-polarised, cell with vacuum): 14 min on 32 vCPUs (AMD EPYC).", "HSE06 single point, with its SCF unconverged (76 atoms, 6 k-points, spin-polarised, cell with vacuum): 17 min on 32 vCPUs (AMD EPYC).", "HSE06 single point (76 atoms, 6 k-points, spin-polarised, cell with vacuum): 7.1 h on 32 vCPUs (AMD EPYC).", "Together these used 334 vCPU-hours.", "These runs were for 4 cuts of its faces together."]}}